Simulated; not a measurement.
{"material": "Pm-3m ZrRu(111) on R-3c Al₂O₃(0001)", "family": "metals on semiconductors and insulators", "design": {"substrate": "Al2O3", "film": "ZrRu", "fit": 1}, "method": "One abrupt interface between two stoichiometric slabs in vacuum, at 0 K, with the film strained to the substrate. Indices are on the axes of each space group's standard setting. Each crystal was relaxed beforehand in r²SCAN+rVV10 in VASP. The learned potential PET-MAD ranked its faces and endings, and with D3 chose the arrangement, and but for magnetic metals and some other magnets set the film's thinning and inner displacements and each slab's far face, which DFT holds as they are. r²SCAN+rVV10 in our DFT code (PAW, 480 eV, dipole correction) relaxed up to 6 Å on each side of the interface, and the same atoms of each slab alone, for up to three pairs of endings. The values are those of the pair with the highest work of separation less the cost of its two cuts, which is the potential's less what the bare slabs gain in DFT. Band edges are those of the unstrained bulk crystals in HSE06, plus any spin–orbit shift from r²SCAN in VASP, lined up by the atoms' potentials in each slab's middle, and followed to the interface along any field there.", "check_against_measurements": {"summary": "The barriers were compared with published measurements on 249 pairs, whatever face was measured and with a pair's two barriers related by its measured gap, and were 0.45 eV off for electrons and 0.53 for holes (root mean square), with the largest misses on wide gaps. Their differences between two substrates under one metal beat predicting none, though for electrons only narrowly without the gaps of over 5 eV, but those between two metals on one substrate didn't: they were 0.44 eV off against 0.38, though 70% of those measured at 0.2 eV or more had the right sign. The works were compared with those of 62 pairs, mostly from liquid drops on ceramics or glass and then raised by 28% (the median by which the solid metals' calculated surface energies exceed their liquids' measured surface tensions), and were 0.76 J/m² too high on average, most of all on nitrides, SiC and diamond, and their differences were worse than predicting none (1.04 against 0.54 J/m²). The dipole is unchecked. Where two metals' barriers were calculated to differ by 0.65 eV or more, the measured difference was typically a third of that, so a ranking of metals is the calculation's, and may not hold in real contacts. The 25 electron barriers that were calculated at 0.6 eV or less, with 1.5 eV or more for holes, were 0.5 eV too low on average. About a fifth of the library was added after this comparison: most of its magnets, ordered alloys and semimetals, every crystal of over 24 atoms, and those with Pr, Nd or a noble gas. Eleven electron barriers with those metals, seven of them Cr's, were then 0.77 eV off, or 0.43 without Cr on BN, which was 2.2 eV too low. Three more were stopped unfinished.", "properties": {"electron barrier": {"bar": "missed, with an error in a change of substrate of 0.63 eV, against a bar of 0.40 and 1.31 for predicting no change", "least_change_taken_as_resolved": "0.65 eV"}, "hole barrier": {"bar": "missed, with an error in a change of substrate of 0.80 eV, against a bar of 0.40 and 1.71 for predicting no change", "least_change_taken_as_resolved": "0.8 eV"}}, "failed": {"a barrier's change between two metals on one substrate": "an error of 0.44 eV, against a bar of 0.40 and 0.38 for predicting no change", "work of separation": "an error in a change of 1.04 J/m², against a bar of 0.45 and 0.54 for predicting no change"}}, "known_limit": "Against measurements of liquid metals on crystals with a gap, this method's works of separation did worse than predicting no change. They are those of ideal, clean faces, and can be many times the measured ones, above all on diamond, SiC and nitrides. Our DFT code often warns that a k-mesh, which is shifted off Γ, lacks the crystal's symmetry. For 107 bulk crystals with that warning, the HSE06 gaps were within 0.1 eV of VASP's. Its effect on the slabs is untested.", "warnings": ["Nothing tests how far the two crystals would react in time, or whether this interface could be grown. Other faces, endings or oxygen contents can give very different values."], "substrate": {"formula": "Al2O3", "space_group": "R-3c", "lattice_lengths_A": [4.749, 4.749, 12.952], "face": "(0001)", "cells_in_the_ending": 1, "outer_planes_before_relaxing": "Al, O₃ at 0.8 Å, Al at 1.7 Å, Al at 2.2 Å", "on_the_relaxed_bare_face": "each element's outermost atom lies at a depth of 0.0 Å for Al and 0.2 Å for O", "hse06_gap_eV": 8.2, "r2scan_rvv10_gap_without_spin_orbit_coupling_eV": 7.18, "spin_orbit_coupling_included": false, "bare_ionisation_energy_eV": 7.6, "bare_electron_affinity_eV": -0.6}, "film": {"formula": "ZrRu", "space_group": "Pm-3m", "lattice_lengths_A": [3.254, 3.254, 3.254], "face": "(111)", "cells_in_the_ending": 1, "outer_planes_before_relaxing": "Zr, Ru at 0.9 Å, Zr at 1.9 Å, Ru at 2.8 Å", "on_the_relaxed_bare_face": "each element's outermost atom lies at a depth of 0.0 Å for Zr and 0.9 Å for Ru", "note": "The lattice lengths are the unstrained crystal's, and the bare levels the strained film's.", "bare_work_function_eV": 3.18}, "fit": "1 cell of ZrRu(111) on 1 of Al₂O₃(0001), with [1-10] along [1-210], in 19.5 Å² and 54 atoms; the film is strained by +3.2% and +3.2% in the plane and −3.1% along its normal", "values": {"electron_barrier_eV": 3.85, "hole_barrier_eV": 4.35, "work_of_separation_J_per_m2": 3.5, "shortest_distance_across_A": 2.38, "interface_dipole_eV": -0.07}, "standard_errors": {}, "definitions": {"electron_barrier_eV": "The substrate's conduction edge less the Fermi level.", "hole_barrier_eV": "The Fermi level less the substrate's valence edge.", "work_of_separation_J_per_m2": "The energy to part the interface into two relaxed slabs, with the film still strained.", "shortest_distance_across_A": "The shortest distance between an atom of the substrate and one of the film.", "interface_dipole_eV": "How far joining raises the film's levels against the substrate's, from where a common vacuum level puts them."}, "search": ["the learned potential PET-MAD, with D3's dispersion, relaxed 32 placings of 2 pairs of endings, and has a work of separation of 3.54 J/m² for this one", "Al₂O₃ ends, before relaxing and in one cell of its face, in Al, O₃ at 0.8 Å, Al at 1.7 Å, Al at 2.2 Å", "ZrRu ends, before relaxing and in one cell of its face, in Zr, Ru at 0.9 Å, Zr at 1.9 Å, Ru at 2.8 Å"], "other_endings": ["in the same DFT with ZrRu ending in Ru, Zr at 0.9 Å, Ru at 1.9 Å, Zr at 2.8 Å, which ranks 0.90 J/m² behind: electron barrier 3.19 eV, hole barrier 5.01 eV, dipole +1.57 eV and work of separation 2.62 J/m², with a bare work function of 4.15 eV for ZrRu and Ru–O nearest across (its joined cell's furthest atom, of Ru, moved 0.24 Å)"], "bonding": "shortest distance across 2.38 Å (Zr–O, the film's atom first); contacts within 1.17 times their covalent radii and 0.7 Å of both atoms' shortest: Zr–O 15.4 per nm² at 2.38 Å, Ru–Al 5.1 per nm² at 2.41 Å, Zr–Al 15.4 per nm² at 3.00 Å", "structure": {"cell_A": [[4.749, 0.0, 0.0], [-2.375, 4.113, 0.0], [0.0, 0.0, 43.2]], "symbols": "Al O O O Al Al O O O Al Al O O O Al Al O O O Al Al O O O Al Al O O O Al Al O O O Al Al O O O Al Ru Zr Ru Zr Ru Zr Ru Zr Ru Zr Ru Zr Ru Zr", "substrate_atoms": 40, "positions_from_the_learned_potential_A": [[0.0, 2.74, 7.18], [0.8, 1.27, 7.38], [3.25, 0.06, 7.38], [3.07, 2.78, 7.38], [2.37, 1.37, 8.26], [2.37, 4.11, 8.52], [1.64, 0.09, 9.52], [3.85, 1.37, 9.52], [1.63, 2.65, 9.52], [0.0, 2.74, 10.4], [2.37, 1.37, 10.85], [0.73, 4.0, 11.7], [-1.45, 2.74, 11.7], [0.73, 1.48, 11.7], [2.37, 4.11, 12.54], [0.0, 2.74, 13.02], [1.65, 2.85, 13.86], [-0.92, 4.11, 13.86], [4.02, 1.26, 13.86], [2.37, 1.37, 14.7], [0.0, 0.0, 15.18], [3.1, 2.63, 16.02], [0.92, 1.37, 16.02], [3.1, 0.11, 16.02], [-0.0, 2.74, 16.86], [2.37, 1.37, 17.34], [-0.73, 1.48, 18.18], [1.45, 2.74, 18.18], [-0.73, 4.0, 18.18], [4.75, 0.0, 19.01], [-0.0, 2.74, 19.49], [0.73, 1.27, 20.34], [3.29, 0.0, 20.34], [-1.64, 2.85, 20.34], [2.37, 1.37, 21.24], [-0.0, 0.0, 21.63], [1.61, 0.12, 22.49], [3.84, 1.34, 22.49], [1.67, 2.66, 22.49], [-0.0, 2.74, 23.14], [-0.01, 2.73, 36.02], [2.37, 1.36, 35.42], [2.37, 4.11, 34.48], [-0.0, 2.74, 33.61], [2.37, 1.37, 32.71], [2.37, 4.11, 31.81], [-0.0, 2.74, 30.86], [2.37, 1.37, 29.96], [2.37, 4.11, 29.04], [0.0, 2.74, 28.16], [2.37, 1.37, 27.24], [2.38, 4.11, 26.27], [-0.0, 2.74, 25.54], [2.38, 1.37, 24.38]], "relaxed_positions_A": [[0.0, 2.74, 7.18], [0.8, 1.27, 7.38], [3.25, 0.06, 7.38], [3.07, 2.78, 7.38], [2.37, 1.37, 8.26], [2.37, 4.11, 8.52], [1.64, 0.09, 9.52], [3.85, 1.37, 9.52], [1.63, 2.65, 9.52], [0.0, 2.74, 10.4], [2.37, 1.37, 10.85], [0.73, 4.0, 11.7], [-1.45, 2.74, 11.7], [0.73, 1.48, 11.7], [2.37, 4.11, 12.54], [0.0, 2.74, 13.02], [1.65, 2.85, 13.86], [-0.92, 4.11, 13.86], [4.02, 1.26, 13.86], [2.37, 1.37, 14.7], [0.0, 0.0, 15.18], [3.1, 2.63, 16.02], [0.92, 1.37, 16.02], [3.1, 0.11, 16.02], [0.0, 2.74, 16.86], [2.37, 1.37, 17.34], [-0.73, 1.48, 18.18], [1.45, 2.74, 18.18], [-0.73, 4.0, 18.18], [4.75, 0.0, 19.02], [-0.0, 2.74, 19.5], [0.73, 1.27, 20.34], [3.29, -0.0, 20.35], [-1.64, 2.85, 20.34], [2.38, 1.37, 21.24], [0.0, 0.0, 21.64], [1.62, 0.12, 22.5], [3.84, 1.34, 22.5], [1.67, 2.65, 22.5], [0.0, 2.74, 23.16], [-0.01, 2.74, 36.04], [2.37, 1.37, 35.44], [2.37, 4.12, 34.5], [-0.0, 2.74, 33.63], [2.37, 1.37, 32.73], [2.37, 4.12, 31.83], [-0.0, 2.75, 30.88], [2.37, 1.38, 29.97], [2.37, 4.12, 29.07], [-0.0, 2.74, 28.19], [2.38, 1.37, 27.25], [2.37, 4.12, 26.29], [-0.0, 2.74, 25.57], [2.37, 1.38, 24.37]], "largest_force_eV_per_A": 0.045}, "run_times": ["structure search with the learned potential PET-MAD and D3 (54 atoms): 199 s on 16 vCPUs (AMD EPYC).", "r²SCAN+rVV10 potentials and edges of a bulk crystal in our DFT code (10 atoms): 8 s on 16 vCPUs (AMD EPYC).", "HSE06 band edges of a bulk crystal in our DFT code (10 atoms): 20 s on 16 vCPUs (Intel Xeon).", "r²SCAN+rVV10 relaxation of a slab in our DFT code, 5 runs (14 to 54 atoms): 20 to 114 s each on 16 vCPUs (AMD EPYC).", "r²SCAN+rVV10 single point of a slab in our DFT code, 5 runs (14 to 54 atoms): 17 to 89 s each on 16 vCPUs (AMD EPYC)."]}